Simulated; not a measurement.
{"series": "Adsorption of SiMe4 on the hydroxylated (100) faces of Si and Ge", "what_changes": "the share of Ge", "about": "These values are gathered from the members' own records, and the series may have further members that aren't given here. A pair of members is compared in the methods that have both. The methods disagree on it if two put it in opposite orders, each by more than any stated margin, and it's otherwise too close to tell if one is within that margin. Signs are counted likewise. A percentage is null where the mean size is within the margin. Agreement between methods doesn't show that they're right.", "quantities": [{"quantity": "adsorption energy, in eV", "methods_and_checks": ["Plane-wave PAW DFT, with one adsorbate in a periodic slab's cell. A learned potential proposed the poses, r²SCAN+rVV10 relaxed the best, and the other functionals took its lowest structure, which they relaxed again on metals and left as it was elsewhere, so another form may be lower in them. Each value is for the lowest structure found in which the adsorbate stays whole, counted from the clean slab and the free adsorbate, and is negative for binding. A member that reacted in every start, or in effect in its lowest structure, is missing. Reactions weren't searched for and no barrier was calculated, so a member with no remark on a lower product may be only metastable too. Members can also differ in their cell, as each one's coverage shows, and unlike surfaces in their slab's thickness and in how fully they're ended."], "members": [{"member": "Si(100)-(2×1), with one OH and one H on each dimer, and every OH on the same side of the row", "note": "0.8 per nm²; no bond to the surface; counted from a metastable form of the clean slab; its class is unchecked against measurements", "r²SCAN+rVV10": -0.39, "rev-vdW-DF2": -0.36, "RPBE-D3": -0.4, "HSE06-D3": -0.45, "ωB97M-V": -0.43}, {"member": "Si₀.₅Ge₀.₅(100), with OH on each dimer's Si and H on its Ge, on alternate sides of the row", "note": "0.8 per nm²; no bond to the surface; its class is unchecked against measurements", "r²SCAN+rVV10": -0.44, "rev-vdW-DF2": -0.38, "RPBE-D3": -0.43, "HSE06-D3": -0.48, "ωB97M-V": -0.46}, {"member": "Ge(100)-(2×1), with one OH and one H on each dimer, and every OH on the same side of the row", "note": "0.8 per nm²; no bond to the surface; its class is unchecked against measurements", "r²SCAN+rVV10": -0.38, "rev-vdW-DF2": -0.34, "RPBE-D3": -0.4, "HSE06-D3": -0.45, "ωB97M-V": -0.41}], "agreement": {"margin": 0.05, "all methods": {"on_each_member's_sign": {"agree": 3, "disagree": 0}, "on_each_pair's_order": {"agree": 0, "disagree": 0, "too_close_to_tell": 3}}, "rev-vdW-DF2 against r²SCAN+rVV10": {"on_each_member's_sign": {"agree": 3, "disagree": 0}, "on_each_pair's_order": {"agree": 0, "disagree": 0, "too_close_to_tell": 3}, "mean_difference": 0.0433, "mean_absolute_difference_as_percent_of_the_mean_size": 10.7, "mean_absolute_difference_in_changes_between_members_as_percent_of_their_mean_size": null}, "RPBE-D3 against r²SCAN+rVV10": {"on_each_member's_sign": {"agree": 3, "disagree": 0}, "on_each_pair's_order": {"agree": 0, "disagree": 0, "too_close_to_tell": 3}, "mean_difference": -0.00667, "mean_absolute_difference_as_percent_of_the_mean_size": 3.3, "mean_absolute_difference_in_changes_between_members_as_percent_of_their_mean_size": null}, "HSE06-D3 against r²SCAN+rVV10": {"on_each_member's_sign": {"agree": 3, "disagree": 0}, "on_each_pair's_order": {"agree": 0, "disagree": 0, "too_close_to_tell": 3}, "mean_difference": -0.0567, "mean_absolute_difference_as_percent_of_the_mean_size": 14.0, "mean_absolute_difference_in_changes_between_members_as_percent_of_their_mean_size": null}, "ωB97M-V against r²SCAN+rVV10": {"on_each_member's_sign": {"agree": 3, "disagree": 0}, "on_each_pair's_order": {"agree": 0, "disagree": 0, "too_close_to_tell": 3}, "mean_difference": -0.03, "mean_absolute_difference_as_percent_of_the_mean_size": 7.4, "mean_absolute_difference_in_changes_between_members_as_percent_of_their_mean_size": null}}}]}